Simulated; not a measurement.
{"formula": "CrPd4Pt3", "space_group": "Immm", "property": "magnetic ground state among collinear orders", "method": {"name": "r²SCAN", "program": "dft", "known_error": "On metals of V to Ni other than oxides and halides in our tests, it told rightly whether a magnet has a net moment or is an antiferromagnet in 82 of 96, made strong magnets' net moments 14% too large on average, and gave moments to 13 of 22 that have no magnetic order. Its competing phases and elements may have used any of our builds. Put on one zero, their energies agreed within 0.13 meV per atom in nine of ten, but about one magnetic run in fifty ended in another state."}, "notes": ["The moments are spins alone, and a site's is that within a sphere whose radius is about 0.4 of its atom's shortest bond.", "A label such as Pd1 counts that element's sites, in the structure's order.", "The values with spin–orbit coupling rest on a further run, with no atom moved and the spins started along c. All the others leave it out.", "Plain r²SCAN's moments in the antiferromagnetic metals that we tested were about right where the measured ones are large, but 1 to 2 μB too high where those are about 2 μB or less. Plain r²SCAN also gives moments, small or large, to many metals that have no magnetic order."], "caution": "Some of these results are doubtful; see the notes after them.", "values": {"magnetic_order": "antiferromagnetic", "kind_of_order_is_decided_in_this_method": true, "net_moment_μB_per_formula_unit": 0.0, "site_moments_μB": {"Cr": [3.11, -3.11], "Pd1": [0.1, -0.1]}, "with_spin_orbit": {"sizes_of_spin_moments_μB": {"Cr": 3.12}}, "without_it_on_the_same_k_points": {"sizes_of_spin_moments_μB": {"Cr": 3.11}}, "list_of_orders": [{"order": "the ground state's order (spins opposed in all of the Cr–Cr pairs at 3.90 Å and half at 8.31 Å)", "energy_meV_per_magnetic_atom": -28}, {"order": "parallel spins", "energy_meV_per_magnetic_atom": 0}, {"order": "spins opposed in none of the Cr–Cr pairs at 3.90 Å and all at 8.31 Å", "energy_meV_per_magnetic_atom": 44}, {"order": "spins opposed in half of the Cr–Cr pairs at 3.90 Å and half at 8.31 Å", "energy_meV_per_magnetic_atom": 59}]}, "structure": {"cell": {"a": 3.882, "b": 3.912, "c": 15.674}, "sites": [["Cr", "2a", 0, 0, 0], ["Pd", "4i", 0, 0, 0.2518], ["Pd", "4j", 0.5, 0, 0.1235], ["Pt", "2c", 0.5, 0.5, 0], ["Pt", "4j", 0.5, 0, 0.3794]], "relaxed_in": "r²SCAN", "starting_structure": "a guess, made by putting other elements into another crystal's structure, and relaxing or resizing it with learned potentials"}, "ground_state": {"method": "r²SCAN", "program": "dft", "energy_above_hull_meV_per_atom": 0}, "notes_on_the_results": {"notes": ["By their coarse meshes of k-points, the list's energies can be several meV off.", "Spins are opposed in all of the Cr–Cr pairs at 3.88 Å and in all at 3.91 Å. The spins form alternating (110) layers, 2.8 Å apart.", "This is the lowest state found from five collinear starts. The list's distances and energies, per Cr, are from rougher runs with fewer k-points, on the structure relaxed from parallel spins. With the two compared states relaxed and with the full k-points, this state lies 30 meV per Cr below parallel spins. The list leaves out further states, from +65 up."]}}